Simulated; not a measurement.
{"material": "Cmcm BaPd(010) on Pnma SrIn₂O₄(001)", "family": "metals on semiconductors and insulators", "design": {"substrate": "SrIn2O4", "film": "BaPd", "fit": 1}, "method": "One abrupt interface between two stoichiometric slabs in vacuum, at 0 K, with the film strained to the substrate. Indices are on the axes of each space group's standard setting. Each crystal was relaxed beforehand in r²SCAN+rVV10 in VASP. The learned potential PET-MAD ranked its faces and endings, and with D3 chose the arrangement, and but for magnetic metals and some other magnets set the film's thinning and inner displacements and each slab's far face, which DFT holds as they are. r²SCAN+rVV10 in our DFT code (PAW, 480 eV, dipole correction) relaxed up to 6 Å on each side of the interface, and the same atoms of each slab alone, for up to three pairs of endings. The values are those of the pair with the highest work of separation less the cost of its two cuts, which is the potential's less what the bare slabs gain in DFT. Band edges are those of the unstrained bulk crystals in HSE06, plus any spin–orbit shift from r²SCAN in VASP, lined up by the atoms' potentials in each slab's middle, and followed to the interface along any field there.", "check_against_measurements": {"summary": "The barriers were compared with published measurements on 249 pairs, whatever face was measured and with a pair's two barriers related by its measured gap, and were 0.45 eV off for electrons and 0.53 for holes (root mean square), with the largest misses on wide gaps. Their differences between two substrates under one metal beat predicting none, though for electrons only narrowly without the gaps of over 5 eV, but those between two metals on one substrate didn't: they were 0.44 eV off against 0.38, though 70% of those measured at 0.2 eV or more had the right sign. The works were compared with those of 62 pairs, mostly from liquid drops on ceramics or glass and then raised by 28% (the median by which the solid metals' calculated surface energies exceed their liquids' measured surface tensions), and were 0.76 J/m² too high on average, most of all on nitrides, SiC and diamond, and their differences were worse than predicting none (1.04 against 0.54 J/m²). The dipole is unchecked. Where two metals' barriers were calculated to differ by 0.65 eV or more, the measured difference was typically a third of that, so a ranking of metals is the calculation's, and may not hold in real contacts. The 25 electron barriers that were calculated at 0.6 eV or less, with 1.5 eV or more for holes, were 0.5 eV too low on average. About a fifth of the library was added after this comparison: most of its magnets, ordered alloys and semimetals, every crystal of over 24 atoms, and those with Pr, Nd or a noble gas. Eleven electron barriers with those metals, seven of them Cr's, were then 0.77 eV off, or 0.43 without Cr on BN, which was 2.2 eV too low. Three more were stopped unfinished.", "properties": {"electron barrier": {"bar": "missed, with an error in a change of substrate of 0.63 eV, against a bar of 0.40 and 1.31 for predicting no change", "least_change_taken_as_resolved": "0.65 eV"}, "hole barrier": {"bar": "missed, with an error in a change of substrate of 0.80 eV, against a bar of 0.40 and 1.71 for predicting no change", "least_change_taken_as_resolved": "0.8 eV"}}, "failed": {"a barrier's change between two metals on one substrate": "an error of 0.44 eV, against a bar of 0.40 and 0.38 for predicting no change", "work of separation": "an error in a change of 1.04 J/m², against a bar of 0.45 and 0.54 for predicting no change"}}, "known_limit": "Against measurements of liquid metals on crystals with a gap, this method's works of separation did worse than predicting no change. They are those of ideal, clean faces, and can be many times the measured ones, above all on diamond, SiC and nitrides.", "warnings": ["Only those faces of SrIn₂O₄ that have small cells were tried, so it may have one of lower energy.", "Nothing tests how far the two crystals would react in time, or whether this interface could be grown. Other faces, endings or oxygen contents can give very different values."], "caution": "Some of these results are doubtful; see the notes after them.", "substrate": {"formula": "SrIn2O4", "space_group": "Pnma", "lattice_lengths_A": [9.829, 3.275, 11.516], "face": "(001)", "cells_in_the_ending": 1, "outer_planes_before_relaxing": "O, SrO at 0.7 Å, In₂ at 1.3 Å, O at 1.6 Å", "on_the_relaxed_bare_face": "each element's outermost atom lies at a depth of 0.0 Å for O, 0.7 Å for Sr and 1.0 Å for In", "hse06_gap_eV": 3.49, "r2scan_rvv10_gap_without_spin_orbit_coupling_eV": 2.58, "spin_orbit_coupling_included": true, "bare_ionisation_energy_eV": 6.8, "bare_electron_affinity_eV": 3.31}, "film": {"formula": "BaPd", "space_group": "Cmcm", "lattice_lengths_A": [4.395, 11.812, 4.611], "face": "(010)", "cells_in_the_ending": 1, "outer_planes_before_relaxing": "Ba, Pd at 0.8 Å, Pd at 2.5 Å", "on_the_relaxed_bare_face": "each element's outermost atom lies at a depth of 0.0 Å for Ba and 1.0 Å for Pd", "note": "The lattice lengths are the unstrained crystal's, and the bare levels the strained film's.", "bare_work_function_eV": 2.12}, "fit": "5 cells of BaPd(010) on 3 of SrIn₂O₄(001), with [201] along [010], in 96.6 Å² and 208 atoms; the film is strained by +0.0% and −4.7% in the plane and +3.8% along its normal", "values": {"electron_barrier_eV": -0.08, "hole_barrier_eV": 3.57, "work_of_separation_J_per_m2": 1.11, "shortest_distance_across_A": 2.56, "interface_dipole_eV": -1.11}, "standard_errors": {"electron_barrier_eV": 0.2, "hole_barrier_eV": 0.2, "interface_dipole_eV": 0.2}, "definitions": {"electron_barrier_eV": "The substrate's conduction edge less the Fermi level.", "hole_barrier_eV": "The Fermi level less the substrate's valence edge.", "work_of_separation_J_per_m2": "The energy to part the interface into two relaxed slabs, with the film still strained.", "shortest_distance_across_A": "The shortest distance between an atom of the substrate and one of the film.", "interface_dipole_eV": "How far joining raises the film's levels against the substrate's, from where a common vacuum level puts them.", "standard_errors": "Rough allowances for tied endings, a field in a slab, charge in r²SCAN's bands or a semimetal's gap on the k-mesh. They aren't statistical, and leave out the method's own error."}, "search": ["the learned potential PET-MAD, with D3's dispersion, relaxed 32 placings, and has a work of separation of 1.26 J/m² for this one", "SrIn₂O₄ ends, before relaxing and in one cell of its face, in O, SrO at 0.7 Å, In₂ at 1.3 Å, O at 1.6 Å", "BaPd ends, before relaxing and in one cell of its face, in Ba, Pd at 0.8 Å, Pd at 2.5 Å"], "other_endings": [], "bonding": "shortest distance across 2.56 Å (Ba–O, the film's atom first); contacts within 1.17 times their covalent radii and 0.7 Å of both atoms' shortest: Ba–O 8.3 per nm² at 2.56–3.13 Å, Pd–In 1.0 per nm² at 2.71 Å, Ba–In 3.1 per nm² at 3.32–3.84 Å, Pd–Sr 1.0 per nm² at 3.57 Å, Ba–Sr 1.0 per nm² at 3.64 Å", "structure": {"cell_A": [[9.824, 0.0, 0.0], [0.0, 9.829, 0.0], [0.0, 0.0, 48.0]], "symbols": "O O Sr In In O O O O In In Sr O O O O Sr In In O O O O In In Sr O O O O Sr In In O O O O In In Sr O O O O Sr In In O O O O In In Sr O O O O Sr In In O O O O In In Sr O O O O Sr In In O O O O In In Sr O O O O Sr In In O O O O In In Sr O O O O Sr In In O O O O In In Sr O O O O Sr In In O O O O In In Sr O O O O Sr In In O O O O In In Sr O O O O Sr In In O O O O In In Sr O O O O Sr In In O O O O In In Sr O O Ba Pd Pd Ba Ba Pd Pd Ba Ba Pd Pd Ba Ba Pd Pd Ba Ba Pd Pd Ba Ba Pd Pd Ba Ba Pd Pd Ba Ba Pd Pd Ba Ba Pd Pd Ba Ba Pd Pd Ba", "substrate_atoms": 168, "positions_from_the_learned_potential_A": [[0.82, 9.71, 7.2], [2.46, 2.83, 7.81], [0.82, 7.48, 7.95], [0.82, 4.0, 8.31], [2.46, 0.72, 8.18], [2.45, 5.59, 8.4], [2.46, 8.48, 9.41], [0.82, 1.16, 9.8], [0.82, 4.18, 10.41], [0.82, 9.05, 10.78], [2.46, 5.62, 10.78], [2.46, 2.37, 11.25], [0.82, 6.92, 11.43], [2.46, 9.59, 12.07], [2.46, 4.69, 12.78], [0.82, 2.03, 13.36], [2.46, 7.31, 13.52], [2.46, 0.69, 14.0], [0.82, 4.12, 14.06], [0.82, 9.04, 14.42], [0.82, 6.11, 15.04], [2.46, 3.72, 15.52], [2.46, 0.79, 16.14], [2.46, 5.71, 16.5], [0.82, 9.14, 16.56], [0.82, 2.51, 17.04], [2.46, 7.8, 17.21], [0.82, 5.13, 17.78], [0.82, 0.22, 18.54], [2.46, 2.88, 19.11], [0.82, 7.43, 19.28], [0.82, 4.23, 19.76], [2.46, 0.8, 19.81], [2.46, 5.71, 20.18], [2.46, 8.64, 20.8], [0.82, 1.19, 21.28], [0.82, 4.12, 21.9], [0.82, 9.03, 22.26], [2.46, 5.6, 22.32], [2.46, 2.4, 22.8], [0.82, 6.95, 22.96], [2.46, 9.61, 23.54], [2.45, 4.71, 24.3], [0.83, 2.03, 25.0], [2.43, 7.33, 25.04], [2.45, 0.65, 25.58], [0.81, 4.15, 25.54], [0.84, 9.11, 26.15], [0.81, 6.06, 26.58], [2.48, 3.68, 27.0], [2.68, 0.76, 27.88], [2.46, 5.65, 28.0], [0.75, 9.14, 28.53], [0.85, 2.45, 28.28], [2.48, 7.71, 28.69], [0.8, 4.92, 29.33], [4.09, 9.71, 7.2], [5.73, 2.83, 7.81], [4.09, 7.48, 7.95], [4.09, 4.0, 8.31], [5.73, 0.72, 8.18], [5.73, 5.59, 8.4], [5.73, 8.48, 9.41], [4.09, 1.16, 9.8], [4.09, 4.18, 10.41], [4.09, 9.05, 10.78], [5.73, 5.62, 10.78], [5.73, 2.37, 11.25], [4.09, 6.92, 11.43], [5.73, 9.59, 12.07], [5.73, 4.69, 12.78], [4.09, 2.03, 13.36], [5.73, 7.31, 13.52], [5.73, 0.69, 14.0], [4.09, 4.12, 14.06], [4.09, 9.04, 14.42], [4.09, 6.11, 15.04], [5.73, 3.72, 15.52], [5.73, 0.79, 16.14], [5.73, 5.71, 16.5], [4.09, 9.14, 16.56], [4.09, 2.51, 17.04], [5.73, 7.8, 17.21], [4.09, 5.13, 17.78], [4.09, 0.22, 18.54], [5.73, 2.88, 19.11], [4.09, 7.43, 19.28], [4.09, 4.23, 19.76], [5.73, 0.8, 19.81], [5.73, 5.71, 20.18], [5.73, 8.64, 20.8], [4.09, 1.19, 21.28], [4.09, 4.12, 21.9], [4.09, 9.03, 22.26], [5.73, 5.6, 22.32], [5.73, 2.4, 22.8], [4.09, 6.95, 22.96], [5.73, 9.61, 23.54], [5.74, 4.69, 24.29], [4.08, 2.02, 24.95], [5.72, 7.3, 24.94], [5.72, 0.69, 25.5], [4.1, 4.14, 25.51], [4.1, 9.02, 25.89], [4.1, 6.11, 26.53], [5.75, 3.69, 26.99], [5.74, 0.66, 27.76], [5.75, 5.71, 27.99], [4.09, 8.89, 27.98], [4.16, 2.62, 28.41], [5.77, 7.79, 28.69], [4.11, 4.99, 29.22], [7.37, 9.71, 7.2], [9.0, 2.83, 7.81], [7.37, 7.48, 7.95], [7.37, 4.0, 8.31], [9.01, 0.72, 8.18], [9.0, 5.59, 8.4], [9.01, 8.48, 9.41], [7.37, 1.16, 9.8], [7.37, 4.18, 10.41], [7.37, 9.05, 10.78], [9.01, 5.62, 10.78], [9.01, 2.37, 11.25], [7.37, 6.92, 11.43], [9.01, 9.59, 12.07], [9.01, 4.69, 12.78], [7.37, 2.03, 13.36], [9.01, 7.31, 13.52], [9.01, 0.69, 14.0], [7.37, 4.12, 14.06], [7.37, 9.04, 14.42], [7.37, 6.11, 15.04], [9.01, 3.72, 15.52], [9.01, 0.79, 16.14], [9.01, 5.71, 16.5], [7.37, 9.14, 16.56], [7.37, 2.51, 17.04], [9.01, 7.8, 17.21], [7.37, 5.13, 17.78], [7.37, 0.22, 18.54], [9.01, 2.88, 19.11], [7.37, 7.43, 19.28], [7.37, 4.23, 19.76], [9.01, 0.8, 19.81], [9.01, 5.71, 20.18], [9.01, 8.64, 20.8], [7.37, 1.19, 21.28], [7.37, 4.12, 21.9], [7.37, 9.03, 22.26], [9.01, 5.6, 22.32], [9.01, 2.4, 22.8], [7.37, 6.95, 22.96], [9.01, 9.61, 23.54], [9.0, 4.71, 24.3], [7.37, 2.02, 24.92], [9.04, 7.31, 25.03], [9.03, 0.66, 25.53], [7.38, 4.12, 25.55], [7.35, 9.01, 25.77], [7.37, 6.12, 26.57], [8.98, 3.69, 27.04], [8.82, 0.74, 27.69], [8.98, 5.67, 28.1], [7.35, 8.91, 27.81], [7.32, 2.48, 28.45], [8.86, 7.74, 28.72], [7.35, 4.9, 29.33], [0.59, 0.0, 40.8], [3.54, 0.98, 39.82], [2.56, 8.85, 38.19], [1.57, 1.96, 37.36], [2.6, 8.8, 34.78], [1.26, 1.46, 33.47], [0.51, 0.41, 31.06], [9.28, 3.68, 31.33], [2.56, 3.93, 40.8], [5.5, 4.91, 39.82], [4.52, 2.95, 38.19], [3.54, 5.9, 37.36], [4.54, 2.9, 34.6], [3.5, 5.81, 33.93], [2.47, 3.67, 32.55], [1.71, 6.8, 31.11], [4.52, 7.86, 40.8], [7.47, 8.84, 39.82], [6.49, 6.88, 38.19], [5.5, 9.83, 37.36], [6.43, 6.95, 34.79], [5.59, 0.12, 33.81], [4.52, 7.87, 32.52], [3.42, 0.67, 31.35], [6.49, 1.97, 40.8], [9.43, 2.95, 39.82], [8.45, 0.98, 38.19], [7.47, 3.93, 37.36], [8.34, 1.08, 34.54], [7.42, 3.98, 33.88], [6.36, 2.03, 31.9], [5.54, 5.05, 31.3], [8.45, 5.9, 40.8], [1.57, 6.88, 39.82], [0.59, 4.91, 38.19], [9.43, 7.86, 37.36], [0.7, 4.83, 34.8], [0.08, 8.66, 33.34], [8.69, 6.3, 33.09], [7.62, 8.65, 31.11]], "relaxed_positions_A": [[0.82, 9.71, 7.2], [2.46, 2.83, 7.81], [0.82, 7.48, 7.95], [0.82, 4.0, 8.31], [2.46, 0.72, 8.18], [2.45, 5.59, 8.4], [2.46, 8.48, 9.41], [0.82, 1.16, 9.8], [0.82, 4.18, 10.41], [0.82, 9.05, 10.78], [2.46, 5.62, 10.78], [2.46, 2.37, 11.25], [0.82, 6.92, 11.43], [2.46, 9.59, 12.07], [2.46, 4.69, 12.78], [0.82, 2.03, 13.36], [2.46, 7.31, 13.52], [2.46, 0.69, 14.0], [0.82, 4.12, 14.06], [0.82, 9.04, 14.42], [0.82, 6.11, 15.04], [2.46, 3.72, 15.52], [2.46, 0.79, 16.14], [2.46, 5.71, 16.5], [0.82, 9.14, 16.56], [0.82, 2.51, 17.04], [2.46, 7.8, 17.21], [0.82, 5.13, 17.78], [0.82, 0.22, 18.54], [2.46, 2.88, 19.11], [0.82, 7.43, 19.28], [0.82, 4.23, 19.76], [2.46, 0.8, 19.81], [2.46, 5.71, 20.18], [2.46, 8.64, 20.8], [0.82, 1.19, 21.28], [0.82, 4.12, 21.9], [0.82, 9.03, 22.26], [2.46, 5.6, 22.32], [2.46, 2.4, 22.8], [0.82, 6.95, 22.96], [2.46, 9.61, 23.54], [2.45, 4.7, 24.27], [0.83, 2.04, 24.94], [2.43, 7.33, 25.06], [2.45, 0.66, 25.58], [0.81, 4.15, 25.53], [0.83, 9.11, 26.13], [0.81, 6.07, 26.56], [2.47, 3.69, 26.97], [2.67, 0.79, 27.81], [2.46, 5.66, 28.0], [0.75, 9.14, 28.51], [0.84, 2.47, 28.29], [2.47, 7.71, 28.64], [0.8, 4.95, 29.31], [4.09, 9.71, 7.2], [5.73, 2.83, 7.81], [4.09, 7.48, 7.95], [4.09, 4.0, 8.31], [5.73, 0.72, 8.18], [5.73, 5.59, 8.4], [5.73, 8.48, 9.41], [4.09, 1.16, 9.8], [4.09, 4.18, 10.41], [4.09, 9.05, 10.78], [5.73, 5.62, 10.78], [5.73, 2.37, 11.25], [4.09, 6.92, 11.43], [5.73, 9.59, 12.07], [5.73, 4.69, 12.78], [4.09, 2.03, 13.36], [5.73, 7.31, 13.52], [5.73, 0.69, 14.0], [4.09, 4.12, 14.06], [4.09, 9.04, 14.42], [4.09, 6.11, 15.04], [5.73, 3.72, 15.52], [5.73, 0.79, 16.14], [5.73, 5.71, 16.5], [4.09, 9.14, 16.56], [4.09, 2.51, 17.04], [5.73, 7.8, 17.21], [4.09, 5.13, 17.78], [4.09, 0.22, 18.54], [5.73, 2.88, 19.11], [4.09, 7.43, 19.28], [4.09, 4.23, 19.76], [5.73, 0.8, 19.81], [5.73, 5.71, 20.18], [5.73, 8.64, 20.8], [4.09, 1.19, 21.28], [4.09, 4.12, 21.9], [4.09, 9.03, 22.26], [5.73, 5.6, 22.32], [5.73, 2.4, 22.8], [4.09, 6.95, 22.96], [5.73, 9.61, 23.54], [5.74, 4.69, 24.27], [4.08, 2.03, 24.9], [5.72, 7.3, 24.97], [5.72, 0.7, 25.5], [4.1, 4.14, 25.51], [4.1, 9.02, 25.88], [4.1, 6.11, 26.51], [5.74, 3.7, 26.96], [5.73, 0.7, 27.72], [5.75, 5.73, 28.0], [4.08, 8.93, 27.98], [4.15, 2.63, 28.4], [5.77, 7.82, 28.64], [4.12, 5.0, 29.2], [7.37, 9.71, 7.2], [9.0, 2.83, 7.81], [7.37, 7.48, 7.95], [7.37, 4.0, 8.31], [9.01, 0.72, 8.18], [9.0, 5.59, 8.4], [9.01, 8.48, 9.41], [7.37, 1.16, 9.8], [7.37, 4.18, 10.41], [7.37, 9.05, 10.78], [9.01, 5.62, 10.78], [9.01, 2.37, 11.25], [7.37, 6.92, 11.43], [9.01, 9.59, 12.07], [9.01, 4.69, 12.78], [7.37, 2.03, 13.36], [9.01, 7.31, 13.52], [9.01, 0.69, 14.0], [7.37, 4.12, 14.06], [7.37, 9.04, 14.42], [7.37, 6.11, 15.04], [9.01, 3.72, 15.52], [9.01, 0.79, 16.14], [9.01, 5.71, 16.5], [7.37, 9.14, 16.56], [7.37, 2.51, 17.04], [9.01, 7.8, 17.21], [7.37, 5.13, 17.78], [7.37, 0.22, 18.54], [9.01, 2.88, 19.11], [7.37, 7.43, 19.28], [7.37, 4.23, 19.76], [9.01, 0.8, 19.81], [9.01, 5.71, 20.18], [9.01, 8.64, 20.8], [7.37, 1.19, 21.28], [7.37, 4.12, 21.9], [7.37, 9.03, 22.26], [9.01, 5.6, 22.32], [9.01, 2.4, 22.8], [7.37, 6.95, 22.96], [9.01, 9.61, 23.54], [9.0, 4.7, 24.28], [7.37, 2.03, 24.87], [9.03, 7.31, 25.06], [9.03, 0.67, 25.53], [7.38, 4.12, 25.55], [7.35, 9.02, 25.78], [7.36, 6.11, 26.54], [8.99, 3.71, 27.01], [8.82, 0.79, 27.68], [8.98, 5.69, 28.1], [7.36, 8.98, 27.83], [7.31, 2.51, 28.46], [8.86, 7.75, 28.68], [7.33, 4.93, 29.31], [0.6, -0.04, 40.9], [3.55, 0.95, 39.92], [2.57, 8.81, 38.3], [1.58, 1.93, 37.46], [2.59, 8.78, 34.84], [1.28, 1.44, 33.43], [0.52, 0.37, 31.0], [9.31, 3.65, 31.36], [2.57, 3.9, 40.9], [5.51, 4.88, 39.92], [4.53, 2.91, 38.3], [3.55, 5.86, 37.46], [4.54, 2.88, 34.71], [3.5, 5.77, 34.0], [2.5, 3.67, 32.57], [1.74, 6.8, 31.12], [4.53, 7.83, 40.9], [7.48, 8.81, 39.92], [6.5, 6.84, 38.3], [5.51, 9.79, 37.46], [6.44, 6.92, 34.89], [5.6, 0.13, 33.86], [4.55, 7.83, 32.61], [3.49, 0.71, 31.43], [6.5, 1.93, 40.9], [9.44, 2.91, 39.92], [8.46, 0.95, 38.3], [7.48, 3.89, 37.46], [8.38, 1.04, 34.59], [7.43, 3.94, 33.89], [6.43, 1.99, 31.88], [5.52, 4.98, 31.34], [8.46, 5.86, 40.9], [1.58, 6.84, 39.92], [0.6, 4.88, 38.3], [9.44, 7.82, 37.46], [0.69, 4.79, 34.88], [0.09, 8.66, 33.24], [8.71, 6.28, 33.11], [7.54, 8.55, 31.12]], "largest_force_eV_per_A": 0.03}, "notes_on_the_results": {"warnings": ["The Fermi level has reached r²SCAN's own conduction band, whose carriers hold it back, so the barriers are less sure. The edges are read just behind the relaxed atoms.", "A negative barrier's size isn't reliable, since the edges were corrected after the charge had settled, and the k-mesh misses the band's extremum. It means that there is little or no barrier, and that the other is about the gap.", "The joined cell has rearranged, moving an atom of Pd in BaPd by 1.3 Å, and another search could end elsewhere."]}, "run_times": ["structure search with the learned potential PET-MAD and D3 (208 atoms): 356 s on 16 vCPUs (AMD EPYC).", "r²SCAN+rVV10 potentials and edges of a bulk crystal in our DFT code (28 atoms): 10 s on 16 vCPUs (AMD EPYC).", "HSE06 band edges of a bulk crystal in our DFT code (28 atoms): 8 s on 60 vCPUs (AMD EPYC).", "r²SCAN+rVV10 relaxation of a slab in our DFT code, 2 runs (168 to 208 atoms): 165 to 1,462 s each on 16 vCPUs (Intel Xeon).", "r²SCAN+rVV10 single point of a slab in our DFT code (208 atoms): 524 s on 60 vCPUs (Intel Xeon).", "r²SCAN+rVV10 single point of a slab in our DFT code (168 atoms): 250 s on 16 vCPUs (AMD EPYC).", "r²SCAN+rVV10 relaxation of a slab in our DFT code (40 atoms): 77 s on 16 vCPUs (Intel Xeon).", "r²SCAN+rVV10 single point of a slab in our DFT code (40 atoms): 171 s on 16 vCPUs (AMD EPYC)."]}